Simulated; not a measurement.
{"film": "amorphous In–Ga–Sn–Zn oxide (In:Ga:Sn:Zn = 2:1:1:2)", "defect": "an oxygen vacancy", "series": "Oxygen vacancies in amorphous In–Ga–Sn–Zn oxide (In:Ga:Sn:Zn = 2:1:1:2), from site to site", "method": "Plane-wave PAW DFT in our DFT code, at the one k-point (¼, ¼, ¼) and at the film's own fixed lattice. r²SCAN found the structures, with the middle of a smooth cutoff at 330 eV in the searches and then at 540 eV. HSE06, DD-PBE0 and HISS are single points at those structures, at 510 eV. DD-PBE0 has 1/ε∞ = 0.259 of exact exchange, by the film's calculated ε∞, and HISS is a double range-separated hybrid. An even number of electrons was relaxed without spin, and then tested for a lower magnetic state in r²SCAN, but in the hybrids only at saddles with a narrow gap. \"HSE06, relaxed\" is no single point, but has each structure converged again in HSE06. At each charge DFT relaxed starting structures about the site, and for a full shell that stayed there a learned potential proposed more. The lowest form at the site was taken, which needn't be the lowest in the cell. Where hops were searched, it then settled, step by step, into any lower minimum that it reaches with its electrons kept, either over less than 0.2 eV or, if that minimum is no hop away, by a way no higher than its lowest hop. Values are for the settled form unless they say otherwise. A vacancy lies at that O site of the perfect film which is left over when all O are matched to those by the least movement, so it can move while trapped electrons stay on some of the same metals. An ionised one often settles at another site, and its main level then includes that move. Annealing, which wasn't done, would let an ionised one find lower sites and the glass close up further about it, and so raise its levels. Where no other start held two electrons, some moved metals or an O by 1 to 3 Å to make room for them, and how fast such a form arises is unknown. A hop moves an O or H by over 1.5 Å to another site, or changes what an H is bonded to. It keeps any trapped electrons at every minimum and saddle on its way, and in r²SCAN has a barrier back of at least 0.15 eV. Its barrier is r²SCAN's highest saddle over the start, with no zero-point energy or correction for images. Where it has several, those within 0.1 eV of that one were tested too, and some lower ones, as where its prefactor is large. Its rate adds the waiting time over any of them that lengthens the wait by a quarter or more in some method. An untested one may still be the slowest. A rate is along that one way, and counts no time in any minimum but the start. A hop's end may fall further. A single hop may be undone, so these aren't the activation energies of diffusion. Climbing-image nudged elastic bands (NEBs) ran towards the likeliest neighbouring minima. A saddle was sought at each hump, and any that converged was relaxed down both sides, until saddles, or NEBs with no hump, joined the two ends, or a few rounds had run. The lowest hops found are given, with each sort of end in turn. Rates are from harmonic transition-state theory with quantum modes and no thermal expansion, times Skodje and Truhlar's tunnelling factor for a parabolic barrier. A prefactor is one saddle's rate divided by exp(−barrier/kT), so it includes the zero-point energy, which the barrier leaves out. Every method's rate has r²SCAN's prefactor, in which any other mode within 15 cm⁻¹ of zero counts as 15. The modes are the whole cell's, at the lower cutoff. Structures and charges are r²SCAN's. A metal counts as bonded to O and to H within 2.65 and 2.45 Å for In, 2.35 and 2.2 Å for Ga, 2.6 and 2.35 Å for Sn and 2.5 and 2.25 Å for Zn. A bond to O is broken or made if it passes that by 0.15 Å on both sides. Coordinates are in Å from the O, the vacant site, the H or the middle of two H.", "film's_making": "The film is modelled by 6 cubic and periodic cells of 145 atoms, with no surface and no hydrogen of their own. They're fully oxidised (In at +3, Ga at +3, Sn at +4, Zn at +2), so no cation dopes them, and they have no carriers. A learned potential cooled each from a melt, at 30 K/ps from 1,900 to 700 K, at no pressure. Its cations began mixed at random, and cells so small can't show whether they would separate. 1 more of this film's cells was dropped for beginning to crystallise. r²SCAN relaxed the cells to zero pressure, though a cube keeps a shear stress, mostly of 1 to 2 GPa, and aged them: it put a vacancy (neutral, and +2) or a proton at each O, or a hydride beside each metal atom, relaxed, undid that and relaxed again, and kept forms that were over 0.04 eV lower with no O–O or metal–metal bond. A wider search can still find lower ones. A sputtered or ALD film isn't made so, and its structure may differ.", "known_errors": "A random sample of defects was repeated, across some tens of amorphous oxides of In or Sn with various other cations. At the same structures, 55 r²SCAN barriers differed in VASP by 0.04 eV (root mean square; 5% of their mean). Against the RPA at the same structures, 227 barriers differed by 14% of their mean in r²SCAN, 8% in HSE06, 7% in DD-PBE0 and 18% in HISS (root mean squares). On average r²SCAN's were 7% lower, and HISS's 7% higher. The following tests are of the same methods in amorphous In–Ga–Zn oxides, and not in this film. At 34 sites r²SCAN's search was repeated with twice the effort and another seed. Of their 50 lowest barriers, 37 stayed within 0.05 eV. The rest moved by a median of 24%, and three several-fold, mostly as the defect began in another form. At the full cutoff and with opposite finite differences, 12 hops' r²SCAN prefactors moved by 0.08 of a decade (root mean square; 20%), but the harmonic approximation itself wasn't tested. Converged again in cells eight times as large, in r²SCAN at the lower cutoff, 61 barriers moved by 0.10 eV (root mean square; 12% of their mean), and most where the defect rearranges the film widely. Nine more had saddles whose filled level lay over r²SCAN's conduction edge or within 0.3 eV of it, and at least four of those ionised. Even with their electrons kept at the defect, the nine fell by 25% on average (17% in HSE06 at those structures), and two by over 75%. ", "lab_check": "Nothing that this method gives for defects in this film has been checked against measurements. Against six measured amorphous oxides with Sn or Mg, HSE06's gaps were on average 31% too narrow, and HISS's and DD-PBE0's 12 and 15% off (root mean squares). What follows is of the same method in oxides of In, Ga and Zn alone. We found no measured barrier or rate that is known to be this defect's, so these values are unchecked. Models of films' anneals and transistors' drift that were built on like calculations have missed their tests against measurements.", "cell": {"atoms": "In20 Ga10 Sn10 Zn20 O85", "side_Å": 12.19, "film's_density_g/cm³": 6.36}, "site": "cell 3, site 72 (Sn2Zn), an O that was chosen at random, apart from its cell's others", "charges": [{"charge": "+2", "start": {"vacant_O_site_in_the_perfect_film": {"its_metals_(and_how_many_O_each_has)": "Zn at 1.97 Å (4 O), Sn at 2.05 Å (6 O), Sn at 2.10 Å (6 O)", "Bader_charge_e": -1.31, "electron's_potential_energy_over_the_mean_at_O_eV": -0.08}}, "search": "18 relaxations at neighbouring places, 31 NEBs and 26 saddles", "hops": [{"hop": "the vacancy moves", "saddles_on_the_way": 2, "at_the_highest": "a rearrangement on the way", "film's_change": {"furthest_move": "O by 1.55 Å", "move_over_0.5_Å": "8 O and 1 Zn", "bonds_broken": "4 In–O, 1 Sn–O and 5 Zn–O", "bonds_made": "5 In–O and 5 Zn–O"}, "saddle": {"its_unstable_mode_moves_most": "O", "moving_O's_metals": "Zn at 1.90 Å (4 O), Sn at 1.92 Å (5 O)", "atoms_within_3.5_Å_of_the_moving_O_xyz": "O 0.00 0.00 0.00; Zn 0.37 -1.82 0.40; Sn -1.32 1.14 -0.81; O 1.69 1.16 1.86; Sn -0.32 1.19 2.53; O -1.31 2.29 1.16; In 2.46 -0.47 -1.52; O 0.19 -0.67 2.94; O 1.56 -2.41 -1.09; O -3.13 0.66 -0.08; O 1.01 -0.14 -3.08; Ga 2.10 -0.58 2.46; O 2.00 -2.11 1.54; O -2.06 0.34 -2.61; O -1.01 -2.95 1.21; O -0.75 2.79 -1.73; O 3.05 1.43 -0.74", "imaginary_wavenumber_cm⁻¹": 111}, "end": {"metals_about_the_emptied_site": "InSnZn"}, "end_over_the_start_eV": {"r²SCAN": 0.17, "HSE06": 0.03, "DD-PBE0": 0.01, "HISS": -0.25}, "barrier_eV": {"r²SCAN": 0.47, "HSE06": 0.37, "DD-PBE0": 0.36, "HISS": 0.21, "HSE06, relaxed": 0.39}, "barrier's_range_across_methods": {"eV": 0.26, "percent_of_their_mean": 71}, "repeats": [{"method": "Exact exchange with RPA correlation in our DFT code, on r²SCAN's orbitals, with a screening cutoff of 200 eV and at the same k-point and structures. The program warns of so coarse a mesh, but in one InGaZnO₄ cell a 2×2×2 one moved a level and two barriers by under 0.01 eV (about 1% of a barrier).", "barrier_eV": 0.43}], "zero-point_change_eV": 0.05, "rates": {"100 °C": {"prefactor_THz": 1.7, "log10_of_the_rate_per_second": {"r²SCAN": 5.9, "HSE06": 7.2, "DD-PBE0": 7.3, "HISS": 9.4, "HSE06, relaxed": 6.9}, "range_in_decades": 3.5}, "250 °C": {"prefactor_THz": 2.3, "log10_of_the_rate_per_second": {"r²SCAN": 7.8, "HSE06": 8.8, "DD-PBE0": 8.8, "HISS": 10.3, "HSE06, relaxed": 8.6}, "range_in_decades": 2.5}, "400 °C": {"prefactor_THz": 2.6, "log10_of_the_rate_per_second": {"r²SCAN": 8.9, "HSE06": 9.6, "DD-PBE0": 9.7, "HISS": 10.8, "HSE06, relaxed": 9.5}, "range_in_decades": 1.9}}, "notes": ["At the end, relaxing in HSE06 led to another structure, with a move of 0.5 Å, so that has no value."]}, {"hop": "the vacancy moves", "saddles_on_the_way": 1, "film's_change": {"furthest_move": "O by 1.64 Å", "move_over_0.5_Å": "13 O, 1 In, 2 Ga and 3 Zn", "bonds_broken": "3 In–O, 1 Ga–O, 1 Sn–O and 6 Zn–O", "bonds_made": "3 In–O, 1 Ga–O, 1 Sn–O and 9 Zn–O"}, "saddle": {"its_unstable_mode_moves_most": "O", "moving_O's_metals": "Sn at 2.00 Å (5 O), Sn at 2.14 Å (6 O)", "atoms_within_3.5_Å_of_the_moving_O_xyz": "O 0.00 0.00 0.00; Sn 0.22 1.56 -1.24; Sn -0.82 -1.98 -0.04; Zn -1.35 1.73 1.42; O 0.44 2.54 0.83; O -0.67 -1.76 -2.09; O 1.06 -2.69 0.60; Sn 1.49 1.40 2.15; Zn 2.52 -1.60 0.18; O 2.05 -0.51 2.17; O -1.01 -2.15 2.06; O -0.24 0.70 -3.07; O -1.48 2.54 -1.24; O -0.36 1.07 3.02; Zn -1.96 -0.27 -2.56; O -3.08 1.15 1.02", "imaginary_wavenumber_cm⁻¹": 70}, "end": {"metals_about_the_emptied_site": "InSnZn"}, "end_over_the_start_eV": {"r²SCAN": 0.83, "HSE06": 0.71, "DD-PBE0": 0.7, "HISS": 0.55, "HSE06, relaxed": 0.7}, "barrier_eV": {"r²SCAN": 1.02, "HSE06": 0.96, "DD-PBE0": 0.96, "HISS": 0.93, "HSE06, relaxed": 0.98}, "barrier's_range_across_methods": {"eV": 0.09, "percent_of_their_mean": 10}, "zero-point_change_eV": 0.01, "rates": {"100 °C": {"prefactor_THz": 35.0, "log10_of_the_rate_per_second": {"r²SCAN": -0.3, "HSE06": 0.5, "DD-PBE0": 0.6, "HISS": 1.0, "HSE06, relaxed": 0.3}, "range_in_decades": 1.3}, "250 °C": {"prefactor_THz": 43.0, "log10_of_the_rate_per_second": {"r²SCAN": 3.8, "HSE06": 4.4, "DD-PBE0": 4.4, "HISS": 4.7, "HSE06, relaxed": 4.2}, "range_in_decades": 0.9}, "400 °C": {"prefactor_THz": 47.0, "log10_of_the_rate_per_second": {"r²SCAN": 6.0, "HSE06": 6.5, "DD-PBE0": 6.5, "HISS": 6.7, "HSE06, relaxed": 6.3}, "range_in_decades": 0.7}}}]}, {"charge": "0", "start": {"vacant_O_site_in_the_perfect_film": {"its_metals_(and_how_many_O_each_has)": "Zn at 1.97 Å (4 O), Sn at 2.05 Å (6 O), Sn at 2.10 Å (6 O)", "Bader_charge_e": -1.31, "electron's_potential_energy_over_the_mean_at_O_eV": -0.08}, "trapped_electrons": {"of_the_highest_filled_level": "Sn with 5 O has 19% (and gains 0.77 e), Zn with 3 O has 17% (and gains 0.34 e)", "closest_of_those_metals": "Sn–Zn at 2.74 Å, against 3.52 in the perfect film"}}, "search": "13 relaxations at neighbouring places, 16 NEBs and 15 saddles", "ionising": "It can give electrons to the conduction band. In r²SCAN the lowest such way found has its top 0.25 eV over the start. That is only an upper bound, and has no rate, since the band lies well over its true edge at this k-point.", "hops": "None with a converged saddle and its electrons trapped all the way was found within about 3.5 eV, which doesn't show that there is none.", "notes": ["The search went on past any minimum in which its electrons stayed on the same two metals, or in the same lone pair of a Sn, Sb or Ge, and counted that as its own site."]}], "note_on_the_runs": "A run of rough relaxations has up to four, with the time of all and the steps of the longest.", "run_times": ["rough r²SCAN relaxations of a search, in our DFT code, 10 runs (144 atoms): 50 to 1,392 s each on 4 vCPUs (AMD EPYC, Intel Xeon).", "rough r²SCAN bands, with their saddles and descents, in our DFT code, 47 runs (144 atoms): 199 to 2,181 s each on 4 vCPUs (AMD EPYC, Intel Xeon).", "r²SCAN saddle search and single point, in our DFT code, 3 runs (144 atoms): 159 to 593 s each on 8 vCPUs (AMD EPYC, Intel Xeon).", "single points in HSE06, DD-PBE0, HISS, with the search for lower states, in our DFT code, 4 runs (144 atoms): 35 to 45 s each on one H100.", "HSE06 saddle search and single point, in our DFT code, 2 runs (144 atoms): 27 to 29 s each on one H100.", "r²SCAN relaxation and single point, in our DFT code, 2 runs (144 atoms): 202 to 271 s each on 8 vCPUs (AMD EPYC, Intel Xeon).", "HSE06 relaxation and single point, in our DFT code, 2 runs (144 atoms): 21 to 26 s each on one H100.", "the whole cell's rough r²SCAN force constants, by finite differences, in our DFT code, 4 runs (144 atoms): 121 to 142 s each on one H100.", "single point with r²SCAN, then the RPA, in our DFT code, 2 runs (144 atoms): 66 to 71 s each on one H100.", "single points in r²SCAN, HSE06, DD-PBE0, HISS, with the search for lower states, in our DFT code, 2 runs (144 atoms): 37 to 39 s each on one H100."]}